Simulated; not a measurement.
{"subject": "Diffusion of Ni along the Σ9 (221)[1-10] symmetric tilt boundary of Ag (fcc)", "series": ["Solutes and the host's own atoms diffusing along the Σ9 (221)[1-10] symmetric tilt boundary of Ag (fcc), in which the moving element changes", "Diffusion of Ni along grain boundaries of Ag (fcc), in which the boundary changes", "Diffusion of Ni along the Σ9 (221)[1-10] symmetric tilt boundary of metals, in which the host changes"], "method": "Plane-wave PAW r²SCAN, at a cutoff of 480 eV, with no spin–orbit coupling, zero-point energy, tunnelling or entropy. The periodic cell has 120 sites and one defect, 8.7 Å from its images. Its size is fixed, as are the atoms at its second boundary, 14.0 Å away. The perfect crystal's cell has 108 sites, and meshes that are about as dense. A learned potential proposed the defect's forms and the hops between them, some of several atoms at once, within about 4.5 Å of the boundary. An optimiser of ours then relaxed on r²SCAN's forces the forms that might be lowest, and the forms and saddles of the lowest routes, aiming at 0.03 eV/Å, on 5 k-points and with a Gaussian smearing of 0.25 eV. It passed by those of the host's hops that the potential, corrected by the case's DFT results, put about 0.3 eV or more under their route's top. Each relaxed hop was traced from end to end, in steps that move no atom by more than about 1 Å, so a short one may have no points but its ends and its top. No frequencies were calculated. Each energy is a single point on 28 k-points, with a search for lower electronic states, extrapolated from a smearing of 0.15 eV. There the program solves a few k-points and interpolates to the rest, and the search's trials take a coarser mesh. The other methods are such single points on r²SCAN's deciding structures, on 28 k-points, scaled to their own volume of Ag: PBEsol (360 eV, lengths × 0.9869) and RPBE (360 eV, lengths × 1.0255). Lengths, charges and moments are r²SCAN's. A route is a chain of hops that carries Ni on without end, at least partly along the named direction, and its migration barrier is its highest point over that defect's lowest form. A guest and its vacancy or extra atom travel together, within about half the cell's width, so routes on which they part are left out. Each activation energy counts from the lowest state in its own cell, so where the boundary binds the mover it can have a higher one than the crystal and still carry more. An activation energy adds the cost of forming that defect from the lowest state of Ni in the same cell, with the host's atoms taken from or given to the perfect crystal.", "known_errors": "In random cases without a gap, a second search, twice as hard and on another potential, changed the easiest direction's value by 0.03 eV on average (2% of the mean value), and by over 0.1 eV in 4 of 32, and the other direction's by 0.02 eV on average (1% of the mean value), and by over 0.1 eV in 3 of 32. In tests, mostly of metals' grain boundaries, a new search in a cell of about twice the area changed the easiest direction's value by 0.15 eV on average (8% of the mean value), and by over 0.1 eV in 7 of 12, and the other direction's by 0.13 eV on average (6% of the mean value), and by over 0.1 eV in 3 of 11. One ordered boundary or interface at 0 K isn't a real one, which is more disordered and has many routes.", "lab_check": "This sort missed its lab check, of activation energies in metals. Differences between guests in one metal were off by 0.41 eV, or 148% of their measured size. Differences between metals' self-diffusion were off by 0.50 eV, or 54% of their measured size. Most guests' measurements are of the triple product, which includes segregation, and were compared with the route's top over the guest in the perfect crystal. The median of three of our higher-energy boundaries stood for a polycrystal. Each was taken in its easiest direction, though a real polycrystal needs the harder ones too.", "clean_boundary": {"method": "r²SCAN", "crystal": "fcc", "sigma": 9, "disorientation_deg": 38.94, "energy_J_m2": 0.464, "excess_volume_A": 0.3, "work_of_separation_J_m2": 1.58, "roomiest_hole_radius_A": 2.25, "roomiest_hole_radius_in_the_bulk_A": 2.05, "repeat_in_coincidence_cells": 1, "found_by": "A search of 3,319 trials on interatomic potentials, ranked by the learned PET-MAD, varied the grains' slide, the boundary's number of atoms and its repeat, at the crystal's composition. r²SCAN relaxed the lowest candidates, and this is the lowest of those that ended soundly, or the simplest that ties with it."}, "doubts": ["Some of these results are doubtful; see the notes after them."], "in_the_perfect_crystal": [{"defect": "Ni on a site", "searched": {"PET-MAD": {"starts": 5, "forms": 1}, "r²SCAN": {"forms": 1}}, "forms": [{"form": "A", "Ni": {"neighbours_A": {"Ag": [2.84, 2.84, 2.84, 2.84, 2.84, 2.84, 2.84, 2.84, 2.84, 2.84, 2.84, 2.84]}, "next_atom_beyond_those_A": 4.11, "Voronoi_volume_A3": 16.2, "from_the_nearest_Ag_site_A": 0.0, "Bader_charge_e": 0.05, "moment_muB": 0.0}, "over_the_lowest_form_eV": {"r²SCAN": 0.0}}], "lowest_form_over_the_lowest_state_of_Ni_here_eV": {"r²SCAN": 0.0, "PBEsol": 0.0, "RPBE": 0.0}}, {"defect": "Ni in place of Ag, with one Ag vacancy", "searched": {"PET-MAD": {"starts": 20, "forms": 4, "paths": 6}, "r²SCAN": {"forms": 4, "paths": 1}}, "forms": [{"form": "A", "Ni": {"neighbours_A": {"Ag": [2.82, 2.83, 2.83, 2.83, 2.83, 2.83, 2.83, 2.83, 2.85, 2.85, 2.86, 2.86]}, "next_atom_beyond_those_A": 4.11, "Voronoi_volume_A3": 16.2, "from_the_nearest_Ag_site_A": 0.02, "Bader_charge_e": 0.05, "moment_muB": -0.0}, "emptiest_Ag_site_before_it_was_emptied": {"neighbours_A": {"Ag": [2.9, 2.9, 2.9, 2.9, 2.9, 2.9, 2.9, 2.9, 2.9, 2.9, 2.9, 2.9]}, "next_atom_beyond_those_A": 4.11, "Voronoi_volume_A3": 17.3}, "nearest_atom_to_that_site_now_A": 2.85, "Ni_to_that_A": 4.08, "over_the_lowest_form_eV": {"r²SCAN": 0.0}}, {"form": "B", "Ni": {"neighbours_A": {"Ag": [2.83, 2.84, 2.84, 2.84, 2.84, 2.84, 2.84, 2.84, 2.84, 2.85, 2.85, 2.85]}, "next_atom_beyond_those_A": 4.1, "Voronoi_volume_A3": 16.2, "from_the_nearest_Ag_site_A": 0.02, "Bader_charge_e": 0.05, "moment_muB": -0.0}, "emptiest_Ag_site_before_it_was_emptied": {"neighbours_A": {"Ag": [2.9, 2.9, 2.9, 2.9, 2.9, 2.9, 2.9, 2.9, 2.9, 2.9, 2.9, 2.9]}, "next_atom_beyond_those_A": 4.11, "Voronoi_volume_A3": 17.3}, "nearest_atom_to_that_site_now_A": 2.85, "Ni_to_that_A": 5.01, "over_the_lowest_form_eV": {"r²SCAN": 0.03}}, {"form": "C", "Ni": {"neighbours_A": {"Ag": [2.84, 2.84, 2.84, 2.84, 2.84, 2.84, 2.84, 2.84, 2.84, 2.84, 2.85, 2.87]}, "next_atom_beyond_those_A": 4.1, "Voronoi_volume_A3": 16.2, "from_the_nearest_Ag_site_A": 0.01, "Bader_charge_e": 0.05, "moment_muB": -0.0}, "emptiest_Ag_site_before_it_was_emptied": {"neighbours_A": {"Ag": [2.9, 2.9, 2.9, 2.9, 2.9, 2.9, 2.9, 2.9, 2.9, 2.9, 2.9, 2.9]}, "next_atom_beyond_those_A": 4.11, "Voronoi_volume_A3": 17.3}, "nearest_atom_to_that_site_now_A": 2.85, "Ni_to_that_A": 5.81, "over_the_lowest_form_eV": {"r²SCAN": 0.05}}, {"form": "D", "Ni": {"neighbours_A": {"Ag": [2.78, 2.8, 2.8, 2.8, 2.8, 2.82, 2.82, 2.82, 2.82, 2.85, 2.85]}, "next_atom_beyond_those_A": 4.05, "Voronoi_volume_A3": 16.8, "from_the_nearest_Ag_site_A": 0.08, "Bader_charge_e": 0.04, "moment_muB": 0.0}, "emptiest_Ag_site_before_it_was_emptied": {"neighbours_A": {"Ag": [2.9, 2.9, 2.9, 2.9, 2.9, 2.9, 2.9, 2.9, 2.9, 2.9, 2.9, 2.9]}, "next_atom_beyond_those_A": 4.11, "Voronoi_volume_A3": 17.3}, "nearest_atom_to_that_site_now_A": 2.78, "Ni_to_that_A": 2.98, "over_the_lowest_form_eV": {"r²SCAN": 0.09}}], "lowest_form_over_the_lowest_state_of_Ni_here_eV": {"r²SCAN": 0.82, "PBEsol": 0.98, "RPBE": 0.64}, "main_hops": [{"hop": 1, "between_forms": ["D", "D"], "atoms_that_move_A": [["Ni", 3.07]], "Ni_at_the_top": {"neighbours_A": {"Ag": [2.58, 2.58, 2.58, 2.59, 3.07, 3.07, 3.11, 3.11]}, "next_atom_beyond_those_A": 3.8, "Voronoi_volume_A3": 20.6, "Bader_charge_e": 0.21, "moment_muB": 1.04}, "top_over_its_two_ends_eV": {"r²SCAN": [0.72, 0.72]}, "top_over_the_lowest_form_eV": {"r²SCAN": 0.82}}], "lowest_route_in_any_direction": {"hops_in_a_repeat": 4, "repeat_A": 2.9, "highest_hop": 1, "migration_barrier_eV": {"r²SCAN": 0.82, "PBEsol": 1.02, "RPBE": 0.82}}}, {"defect": "Ni as an interstitial, or on a site beside an interstitial Ag atom", "searched": {"PET-MAD": {"starts": 65, "forms": 6, "paths": 204}, "r²SCAN": {"forms": 1, "paths": 3, "further_tops_looked_at": 15}}, "forms": [{"form": "A", "Ni": {"neighbours_A": {"Ag": [2.32, 2.43, 2.44, 2.44, 2.44, 2.69, 3.05, 3.05, 3.07, 3.07]}, "next_atom_beyond_those_A": 4.03, "Voronoi_volume_A3": 13.8, "from_the_nearest_Ag_site_A": 1.37, "Bader_charge_e": 0.0, "moment_muB": -0.0}, "host_atoms_well_off_their_sites": 1, "over_the_lowest_form_eV": {"r²SCAN": 0.0}}], "lowest_form_over_the_lowest_state_of_Ni_here_eV": {"r²SCAN": 2.02, "PBEsol": 2.45, "RPBE": 1.74}, "main_hops": [{"hop": 1, "between_forms": ["A", "A"], "atoms_that_move_A": [["Ni", 2.9], ["Ag", 0.99], ["Ag", 0.98]], "Ni_at_the_top": {"neighbours_A": {"Ag": [2.29, 2.29, 2.56, 2.56, 2.57, 2.57]}, "next_atom_beyond_those_A": 3.12, "Voronoi_volume_A3": 14.0, "Bader_charge_e": 0.01, "moment_muB": -0.0}, "top_over_its_two_ends_eV": {"r²SCAN": [0.49, 0.49]}, "top_over_the_lowest_form_eV": {"r²SCAN": 0.49}}], "lowest_route_in_any_direction": {"hops_in_a_repeat": 1, "repeat_A": 2.9, "highest_hop": 1, "migration_barrier_eV": {"r²SCAN": 0.49, "PBEsol": 0.54, "RPBE": 0.45}}}], "at_the_boundary": [{"defect": "Ni on a site", "searched": {"PET-MAD": {"starts": 22, "forms": 6}, "r²SCAN": {"forms": 4}}, "forms": [{"form": "A", "Ni": {"height_A": 0.68, "neighbours_A": {"Ag": [2.59, 2.67, 2.67, 2.68, 2.75, 2.76, 2.77, 2.78, 2.87, 2.88]}, "next_atom_beyond_those_A": 3.98, "Voronoi_volume_A3": 15.8, "from_the_nearest_Ag_site_A": 0.07, "Bader_charge_e": 0.02, "moment_muB": -0.0}, "over_the_lowest_form_eV": {"r²SCAN": 0.0}}, {"form": "B", "Ni": {"height_A": 3.29, "neighbours_A": {"Ag": [2.75, 2.79, 2.81, 2.82, 2.83, 2.83, 2.86, 2.86, 2.86, 2.86, 2.87, 2.88]}, "next_atom_beyond_those_A": 4.04, "Voronoi_volume_A3": 16.1, "from_the_nearest_Ag_site_A": 0.01, "Bader_charge_e": 0.06, "moment_muB": 0.0}, "over_the_lowest_form_eV": {"r²SCAN": 0.04}}, {"form": "C", "Ni": {"height_A": 1.43, "neighbours_A": {"Ag": [2.62, 2.65, 2.74, 2.74, 2.74, 2.75, 2.85, 2.85, 2.86, 2.86]}, "next_atom_beyond_those_A": 3.82, "Voronoi_volume_A3": 16.7, "from_the_nearest_Ag_site_A": 0.21, "Bader_charge_e": 0.05, "moment_muB": 0.0}, "over_the_lowest_form_eV": {"r²SCAN": 0.08}}], "lowest_form_over_the_lowest_state_of_Ni_here_eV": {"r²SCAN": 0.0, "PBEsol": 0.0, "RPBE": 0.0}}, {"defect": "Ni in place of Ag, with one Ag vacancy", "searched": {"PET-MAD": {"starts": 132, "forms": 108, "paths": 338}, "r²SCAN": {"forms": 15, "paths": 11, "further_tops_looked_at": 23}}, "forms": [{"form": "A", "Ni": {"height_A": 0.65, "neighbours_A": {"Ag": [2.57, 2.64, 2.64, 2.65, 2.69, 2.69, 2.71, 2.73, 2.74]}, "next_atom_beyond_those_A": 3.71, "Voronoi_volume_A3": 15.5, "from_the_nearest_Ag_site_A": 0.18, "Bader_charge_e": 0.01, "moment_muB": 0.0}, "emptiest_Ag_site_before_it_was_emptied": {"height_A": 0.62, "neighbours_A": {"Ag": [2.72, 2.82, 2.83, 2.83, 2.85, 2.85, 2.86, 2.86, 2.9, 2.9]}, "next_atom_beyond_those_A": 3.98, "Voronoi_volume_A3": 17.9}, "nearest_atom_to_that_site_now_A": 1.91, "Ni_to_that_A": 3.08, "host_atoms_well_off_their_sites": 1, "over_the_lowest_form_eV": {"r²SCAN": 0.0}}, {"form": "B", "Ni": {"height_A": 0.61, "neighbours_A": {"Ag": [2.61, 2.61, 2.65, 2.71, 2.75, 2.76, 2.77, 2.79, 2.84, 2.94]}, "next_atom_beyond_those_A": 3.95, "Voronoi_volume_A3": 15.7, "from_the_nearest_Ag_site_A": 0.18, "Bader_charge_e": 0.02, "moment_muB": -0.0}, "emptiest_Ag_site_before_it_was_emptied": {"height_A": 0.62, "neighbours_A": {"Ag": [2.72, 2.82, 2.83, 2.83, 2.85, 2.85, 2.86, 2.86, 2.9, 2.9]}, "next_atom_beyond_those_A": 3.98, "Voronoi_volume_A3": 17.9}, "nearest_atom_to_that_site_now_A": 1.92, "Ni_to_that_A": 4.58, "host_atoms_well_off_their_sites": 1, "over_the_lowest_form_eV": {"r²SCAN": 0.06}}, {"form": "C", "Ni": {"height_A": 1.47, "neighbours_A": {"Ag": [2.56, 2.6, 2.64, 2.71, 2.71, 2.72, 2.81, 2.82, 2.83, 3.25]}, "next_atom_beyond_those_A": 3.87, "Voronoi_volume_A3": 16.2, "from_the_nearest_Ag_site_A": 0.27, "Bader_charge_e": 0.04, "moment_muB": -0.0}, "emptiest_Ag_site_before_it_was_emptied": {"height_A": 0.62, "neighbours_A": {"Ag": [2.72, 2.82, 2.83, 2.83, 2.85, 2.85, 2.86, 2.86, 2.9, 2.9]}, "next_atom_beyond_those_A": 3.98, "Voronoi_volume_A3": 17.9}, "nearest_atom_to_that_site_now_A": 1.63, "Ni_to_that_A": 4.08, "host_atoms_well_off_their_sites": 1, "over_the_lowest_form_eV": {"r²SCAN": 0.08}}, {"form": "D", "Ni": {"height_A": 1.56, "neighbours_A": {"Ag": [2.55, 2.56, 2.61, 2.62, 2.63, 2.65, 2.67, 2.76, 2.78]}, "next_atom_beyond_those_A": 3.54, "Voronoi_volume_A3": 15.0, "from_the_nearest_Ag_site_A": 0.55, "Bader_charge_e": 0.02, "moment_muB": 0.0}, "emptiest_Ag_site_before_it_was_emptied": {"height_A": 1.22, "neighbours_A": {"Ag": [2.72, 2.83, 2.83, 2.87, 2.9, 2.9, 2.91, 2.91, 2.93, 2.93]}, "next_atom_beyond_those_A": 3.56, "Voronoi_volume_A3": 18.8}, "nearest_atom_to_that_site_now_A": 1.8, "Ni_to_that_A": 3.28, "host_atoms_well_off_their_sites": 2, "over_the_lowest_form_eV": {"r²SCAN": 0.12}}, {"form": "E", "Ni": {"height_A": 0.61, "neighbours_A": {"Ag": [2.69, 2.73, 2.74, 2.74, 2.74, 2.77, 2.77, 2.87, 2.87]}, "next_atom_beyond_those_A": 3.94, "Voronoi_volume_A3": 19.6, "from_the_nearest_Ag_site_A": 0.04, "Bader_charge_e": 0.05, "moment_muB": -0.0}, "emptiest_Ag_site_before_it_was_emptied": {"height_A": 1.22, "neighbours_A": {"Ag": [2.72, 2.83, 2.83, 2.87, 2.9, 2.9, 2.91, 2.91, 2.93, 2.93]}, "next_atom_beyond_those_A": 3.56, "Voronoi_volume_A3": 18.8}, "nearest_atom_to_that_site_now_A": 2.69, "Ni_to_that_A": 2.69, "over_the_lowest_form_eV": {"r²SCAN": 0.43}}, {"form": "F", "Ni": {"height_A": 1.36, "neighbours_A": {"Ag": [2.66, 2.76, 2.76, 2.79, 2.79, 2.8, 2.8, 2.85, 2.85]}, "next_atom_beyond_those_A": 3.8, "Voronoi_volume_A3": 19.8, "from_the_nearest_Ag_site_A": 0.15, "Bader_charge_e": 0.06, "moment_muB": 0.0}, "emptiest_Ag_site_before_it_was_emptied": {"height_A": 0.62, "neighbours_A": {"Ag": [2.72, 2.82, 2.83, 2.83, 2.85, 2.85, 2.86, 2.86, 2.9, 2.9]}, "next_atom_beyond_those_A": 3.98, "Voronoi_volume_A3": 17.9}, "nearest_atom_to_that_site_now_A": 2.61, "Ni_to_that_A": 2.78, "over_the_lowest_form_eV": {"r²SCAN": 0.54}}], "main_hops": [{"hop": 1, "between_forms": ["B", "D"], "atoms_that_move_A": [["Ni", 3.16], ["Ag", 1.7], ["Ag", 1.68]], "Ni_at_the_top": {"height_A": 0.46, "neighbours_A": {"Ag": [2.61, 2.63, 2.65, 2.82, 2.83, 2.9, 3.08, 3.22]}, "next_atom_beyond_those_A": 3.41, "Voronoi_volume_A3": 19.1, "Bader_charge_e": 0.08, "moment_muB": -0.0}, "top_over_its_two_ends_eV": {"r²SCAN": [0.53, 0.47]}, "top_over_the_lowest_form_eV": {"r²SCAN": 0.59}}, {"hop": 2, "between_forms": ["one that isn't listed", "F"], "atoms_that_move_A": [["Ag", 2.67]], "Ag_at_the_top": {"height_A": 1.64, "neighbours_A": {"Ag": [2.71, 2.79, 2.82, 2.9, 2.99, 3.17, 3.29, 3.3, 3.37, 3.42], "Ni": [3.16]}, "next_atom_beyond_those_A": 3.59, "Voronoi_volume_A3": 21.6, "Bader_charge_e": 0.02, "moment_muB": -0.0}, "top_over_the_lowest_form_eV": {"r²SCAN": 0.68}}, {"hop": 3, "between_forms": ["E", "F"], "atoms_that_move_A": [["Ni", 2.74]], "Ni_at_the_top": {"height_A": 0.12, "neighbours_A": {"Ag": [2.76, 2.76, 2.78, 2.78]}, "next_atom_beyond_those_A": 3.08, "Voronoi_volume_A3": 21.7, "Bader_charge_e": 0.21, "moment_muB": 1.05}, "top_over_its_two_ends_eV": {"r²SCAN": [0.29, 0.18]}, "top_over_the_lowest_form_eV": {"r²SCAN": 0.73}}], "lowest_route_along_[1-10]": {"hops_in_a_repeat": 5, "repeat_A": {"[1-10]": 2.9, "[11-4]": 0.0}, "highest_hop": 1, "migration_barrier_eV": {"r²SCAN": 0.59, "PBEsol": 0.6, "RPBE": 0.52}}, "lowest_route_along_[11-4]": {"hops_in_a_repeat": 16, "repeat_A": {"[1-10]": 2.9, "[11-4]": 8.71}, "highest_hop": 3, "migration_barrier_eV": {"r²SCAN": 0.73, "PBEsol": 0.86, "RPBE": 0.72}}}, {"defect": "Ni as an interstitial, or on a site beside an interstitial Ag atom", "searched": {"PET-MAD": {"starts": 141, "forms": 26, "paths": 370}, "r²SCAN": {"forms": 4, "paths": 5, "further_tops_looked_at": 2}}, "forms": [{"form": "A", "Ni": {"height_A": 0.55, "neighbours_A": {"Ag": [2.44, 2.5, 2.5, 2.54, 2.61, 2.61, 2.62, 2.62]}, "next_atom_beyond_those_A": 3.56, "Voronoi_volume_A3": 14.3, "from_the_nearest_Ag_site_A": 2.11, "Bader_charge_e": 0.01, "moment_muB": -0.0}, "over_the_lowest_form_eV": {"r²SCAN": 0.0}}, {"form": "B", "Ni": {"height_A": 0.6, "neighbours_A": {"Ag": [2.54, 2.63, 2.67, 2.75, 2.75, 2.75, 2.75, 2.76, 2.8, 3.02, 3.26]}, "next_atom_beyond_those_A": 3.91, "Voronoi_volume_A3": 15.6, "from_the_nearest_Ag_site_A": 0.12, "Bader_charge_e": 0.03, "moment_muB": 0.0}, "Ag_atom_farthest_off_a_site": {"height_A": 0.61, "neighbours_A": {"Ni": [2.54], "Ag": [2.56, 2.58, 2.66, 2.68, 2.71, 2.81, 2.86, 3.02]}, "next_atom_beyond_those_A": 3.37, "Voronoi_volume_A3": 15.8, "from_the_nearest_Ag_site_A": 2.1}, "Ni_to_that_A": 2.54, "host_atoms_well_off_their_sites": 1, "over_the_lowest_form_eV": {"r²SCAN": 0.55}}], "main_hops": [{"hop": 1, "between_forms": ["A", "A"], "atoms_that_move_A": [["Ni", 2.94]], "Ni_at_the_top": {"height_A": 0.68, "neighbours_A": {"Ag": [2.39, 2.41, 2.5, 2.57, 2.57, 2.64, 2.64]}, "next_atom_beyond_those_A": 3.43, "Voronoi_volume_A3": 15.3, "Bader_charge_e": 0.03, "moment_muB": -0.0}, "top_over_its_two_ends_eV": {"r²SCAN": [0.53, 0.53]}, "top_over_the_lowest_form_eV": {"r²SCAN": 0.53}}, {"hop": 2, "between_forms": ["one that isn't listed", "B"], "atoms_that_move_A": [["Ag", 2.46], ["Ag", 2.45], ["Ag", 1.93]], "Ag_at_the_top": {"height_A": 0.82, "neighbours_A": {"Ag": [2.6, 2.6, 2.64, 2.68, 2.75, 2.8, 2.87, 3.1, 3.27], "Ni": [2.81]}, "next_atom_beyond_those_A": 3.75, "Voronoi_volume_A3": 16.8, "Bader_charge_e": -0.03, "moment_muB": 0.0}, "top_over_the_lowest_form_eV": {"r²SCAN": 0.85}}, {"hop": 3, "between_forms": ["one that isn't listed", "one that isn't listed"], "atoms_that_move_A": [["Ag", 3.21]], "Ag_at_the_top": {"height_A": 0.82, "neighbours_A": {"Ag": [2.59, 2.6, 2.64, 2.68, 2.74, 2.81, 2.87, 3.1, 3.27], "Ni": [2.81]}, "next_atom_beyond_those_A": 3.76, "Voronoi_volume_A3": 16.8, "Bader_charge_e": -0.03, "moment_muB": 0.0}, "top_over_the_lowest_form_eV": {"r²SCAN": 0.85}}, {"hop": 4, "between_forms": ["A", "B"], "atoms_that_move_A": [["Ni", 2.38], ["Ag", 2.38]], "Ni_at_the_top": {"height_A": 0.07, "neighbours_A": {"Ag": [2.49, 2.51, 2.54, 2.56, 2.58, 2.76]}, "next_atom_beyond_those_A": 3.09, "Voronoi_volume_A3": 16.4, "Bader_charge_e": 0.04, "moment_muB": -0.0}, "top_over_its_two_ends_eV": {"r²SCAN": [0.93, 0.38]}, "top_over_the_lowest_form_eV": {"r²SCAN": 0.93}}], "lowest_route_along_[1-10]": {"hops_in_a_repeat": 1, "repeat_A": {"[1-10]": 2.9, "[11-4]": 0.0}, "highest_hop": 1, "migration_barrier_eV": {"r²SCAN": 0.53, "PBEsol": 0.59, "RPBE": 0.46}}, "lowest_route_along_[11-4]": {"hops_in_a_repeat": 8, "repeat_A": {"[1-10]": 2.9, "[11-4]": 8.71}, "highest_hop": 4, "migration_barrier_eV": {"r²SCAN": 0.93, "PBEsol": 1.03, "RPBE": 0.82}}}], "result": {"in the perfect crystal": {"carried_in_r²SCAN_by": "Ni in place of Ag, with one Ag vacancy", "activation_energy_eV": {"r²SCAN": 1.64, "PBEsol": 2.0, "RPBE": 1.46}}, "along [1-10]": {"carried_in_r²SCAN_by": "Ni as an interstitial, or on a site beside an interstitial Ag atom", "activation_energy_eV": {"r²SCAN": 0.71, "PBEsol": 0.85, "RPBE": 0.64}}, "along [11-4]": {"carried_in_r²SCAN_by": "Ni as an interstitial, or on a site beside an interstitial Ag atom", "activation_energy_eV": {"r²SCAN": 1.11, "PBEsol": 1.29, "RPBE": 1.0}}, "segregation_energy_eV_negative_if_bound": {"r²SCAN": -0.05, "PBEsol": -0.05, "RPBE": -0.04}, "easiest_top_over_the_lowest_state_in_the_perfect_crystal_eV": {"r²SCAN": 0.65, "PBEsol": 0.8, "RPBE": 0.6}, "easiest_direction_less_the_perfect_crystal_eV": {"r²SCAN": -0.93, "PBEsol": -1.15, "RPBE": -0.82}, "agreement": "The methods agree on the sign. In r²SCAN, PBEsol and RPBE the activation energy is lower along the boundary. They span 0.33 eV, or 29% of the largest.", "with_the_segregation_energy_counted": {"about": "That difference plus the segregation energy is the change in the activation energy of the flux of Ni, while it's dilute and in equilibrium with the perfect crystal. A strongly bound one soon fills its sites, and then gains less.", "easiest_direction_less_the_perfect_crystal_eV": {"r²SCAN": -0.99, "PBEsol": -1.2, "RPBE": -0.85}, "agreement": "The methods agree on the sign. In r²SCAN, PBEsol and RPBE that flux has a lower activation energy along the boundary. They span 0.35 eV, or 29% of the largest."}, "log10_rates": {"about": "The common logarithm of (kT/h) exp(−E/kT), per second, with that activation energy as E. The prefactor is assumed, and entropies and correlation are left out, so it may be off by a few powers of ten.", "at_100_C": {"easiest direction": {"r²SCAN": 3.3, "PBEsol": 1.4, "RPBE": 4.2, "spread": 2.8}, "perfect crystal": {"r²SCAN": -9.3, "PBEsol": -14.1, "RPBE": -6.8, "spread": 7.3}}, "at_400_C": {"easiest direction": {"r²SCAN": 7.8, "PBEsol": 6.8, "RPBE": 8.4, "spread": 1.6}, "perfect crystal": {"r²SCAN": 0.9, "PBEsol": -1.8, "RPBE": 2.2, "spread": 4.0}}}}, "structures": {"of": "Ni as an interstitial, or on a site beside an interstitial Ag atom, at the boundary, relaxed in r²SCAN", "cell_A": [[8.7081, 0.0, 0.0], [0.0, 8.7081, 0.0], [0.0, 0.0, 27.9773]], "boundary_at_z_A": 13.99, "symbols": "Ag Ag Ag Ag Ag Ag Ag Ag Ag Ag Ag Ag Ag Ag Ag Ag Ag Ag Ag Ag Ag Ag Ag Ag Ag Ag Ag Ag Ag Ag Ag Ag Ag Ag Ag Ag Ag Ag Ag Ag Ag Ag Ag Ag Ag Ag Ag Ag Ag Ag Ag Ag Ag Ag Ag Ag Ag Ag Ag Ag Ag Ag Ag Ag Ag Ag Ag Ag Ag Ag Ag Ag Ag Ag Ag Ag Ag Ag Ag Ag Ag Ag Ag Ag Ag Ag Ag Ag Ag Ag Ag Ag Ag Ag Ag Ag Ag Ag Ag Ag Ag Ag Ag Ag Ag Ag Ag Ag Ag Ag Ag Ag Ag Ag Ag Ag Ag Ag Ag Ag Ni", "lowest_form_A": [[1.45, 1.01, 0.62], [0.0, 3.36, 1.22], [1.45, 5.84, 1.8], [0.0, 1.49, 26.17], [1.45, 7.72, 26.75], [0.0, 5.37, 27.36], [4.35, 1.01, 0.62], [2.9, 3.36, 1.22], [4.35, 5.84, 1.8], [2.9, 1.49, 26.17], [4.35, 7.72, 26.75], [2.9, 5.37, 27.36], [7.26, 1.01, 0.62], [5.8, 3.36, 1.22], [7.26, 5.84, 1.8], [5.8, 1.49, 26.17], [7.26, 7.72, 26.75], [5.8, 5.37, 27.36], [0.0, 8.2, 2.52], [1.45, 1.92, 3.28], [0.0, 4.37, 3.89], [1.45, 6.78, 4.57], [0.0, 0.46, 5.29], [1.45, 2.9, 5.94], [-0.0, 5.33, 6.61], [1.45, 7.72, 7.33], [0.0, 1.44, 7.98], [1.45, 3.89, 8.63], [0.0, 6.27, 9.38], [1.45, 8.68, 10.07], [0.01, 2.45, 10.64], [1.44, 4.84, 11.45], [0.01, 7.19, 12.19], [1.44, 1.0, 12.71], [-0.02, 3.32, 13.37], [1.45, 7.74, 14.6], [0.0, 5.38, 15.18], [1.45, 2.91, 15.8], [-0.01, 0.55, 16.54], [1.46, 6.83, 17.27], [0.01, 4.36, 17.9], [1.45, 1.95, 18.58], [-0.0, 8.25, 19.3], [1.45, 5.82, 19.96], [0.01, 3.39, 20.65], [1.45, 0.99, 21.34], [-0.0, 7.27, 22.02], [1.45, 4.84, 22.68], [0.0, 2.43, 23.41], [1.45, 0.02, 24.08], [0.0, 6.28, 24.7], [1.45, 3.85, 25.45], [2.9, 8.2, 2.52], [4.35, 1.92, 3.28], [2.9, 4.37, 3.89], [4.35, 6.77, 4.56], [2.9, 0.46, 5.29], [4.35, 2.9, 5.94], [2.9, 5.33, 6.61], [4.35, 7.71, 7.3], [2.9, 1.44, 7.98], [4.35, 3.88, 8.63], [2.89, 6.27, 9.38], [4.35, 8.66, 9.99], [2.88, 2.45, 10.64], [4.34, 4.86, 11.4], [2.89, 7.18, 12.18], [4.27, 0.96, 12.57], [2.91, 3.32, 13.37], [4.34, 7.74, 14.61], [2.9, 5.38, 15.18], [4.35, 2.94, 15.85], [2.92, 0.55, 16.53], [4.34, 6.76, 17.3], [2.89, 4.36, 17.9], [4.34, 1.97, 18.65], [2.91, 8.25, 19.3], [4.35, 5.8, 19.99], [2.89, 3.39, 20.65], [4.35, 0.99, 21.38], [2.9, 7.27, 22.02], [4.35, 4.82, 22.69], [2.9, 2.43, 23.41], [4.35, 0.02, 24.09], [2.9, 6.28, 24.7], [4.35, 3.84, 25.46], [5.8, 8.2, 2.52], [7.26, 1.92, 3.28], [5.8, 4.37, 3.89], [7.26, 6.77, 4.56], [5.8, 0.46, 5.28], [7.26, 2.9, 5.94], [5.8, 5.32, 6.61], [7.26, 7.71, 7.31], [5.8, 1.44, 7.97], [7.26, 3.88, 8.63], [5.8, 6.27, 9.37], [7.26, 8.66, 10.0], [5.8, 2.44, 10.63], [7.26, 4.87, 11.41], [5.8, 7.2, 12.19], [7.32, 0.96, 12.57], [5.8, 3.42, 13.3], [7.27, 7.75, 14.62], [5.81, 5.39, 15.21], [7.25, 2.93, 15.85], [5.81, 0.42, 16.84], [7.28, 6.76, 17.3], [5.81, 4.36, 17.94], [7.27, 1.97, 18.65], [5.81, 8.2, 19.42], [7.26, 5.8, 19.99], [5.81, 3.39, 20.67], [7.26, 0.99, 21.38], [5.8, 7.25, 22.07], [7.26, 4.82, 22.69], [5.8, 2.43, 23.42], [7.26, 0.02, 24.09], [5.8, 6.27, 24.71], [7.26, 3.84, 25.46], [5.79, 1.2, 14.53]], "top_of_the_easiest_route_A": [[1.45, 1.01, 0.62], [0.0, 3.36, 1.22], [1.45, 5.84, 1.8], [0.0, 1.49, 26.17], [1.45, 7.72, 26.75], [0.0, 5.37, 27.36], [4.35, 1.01, 0.62], [2.9, 3.36, 1.22], [4.35, 5.84, 1.8], [2.9, 1.49, 26.17], [4.35, 7.72, 26.75], [2.9, 5.37, 27.36], [7.26, 1.01, 0.62], [5.8, 3.36, 1.22], [7.26, 5.84, 1.8], [5.8, 1.49, 26.17], [7.26, 7.72, 26.75], [5.8, 5.37, 27.36], [0.0, 8.19, 2.52], [1.46, 1.9, 3.28], [0.0, 4.35, 3.89], [1.45, 6.76, 4.57], [0.0, 0.44, 5.28], [1.46, 2.88, 5.94], [0.0, 5.29, 6.6], [1.45, 7.68, 7.34], [0.01, 1.41, 7.96], [1.46, 3.84, 8.64], [0.01, 6.2, 9.38], [1.44, 8.63, 10.06], [0.01, 2.41, 10.62], [1.45, 4.78, 11.47], [0.03, 7.1, 12.16], [1.42, 0.96, 12.7], [-0.04, 3.24, 13.38], [1.46, 7.78, 14.62], [0.08, 5.4, 15.12], [1.42, 2.9, 15.82], [-0.01, 0.53, 16.59], [1.47, 6.83, 17.28], [0.07, 4.46, 18.02], [1.44, 1.98, 18.6], [-0.0, 8.27, 19.31], [1.47, 5.87, 20.01], [0.0, 3.42, 20.68], [1.45, 1.01, 21.35], [0.0, 7.3, 22.04], [1.45, 4.85, 22.69], [-0.0, 2.44, 23.41], [1.45, 0.04, 24.09], [0.0, 6.29, 24.7], [1.45, 3.85, 25.46], [2.9, 8.19, 2.52], [4.35, 1.9, 3.28], [2.9, 4.36, 3.9], [4.35, 6.76, 4.57], [2.9, 0.44, 5.3], [4.34, 2.88, 5.94], [2.9, 5.31, 6.62], [4.35, 7.68, 7.34], [2.9, 1.39, 8.01], [4.34, 3.84, 8.64], [2.9, 6.24, 9.42], [4.36, 8.63, 10.06], [2.9, 2.39, 10.68], [4.34, 4.78, 11.47], [2.9, 7.17, 12.2], [4.35, 0.96, 12.7], [2.89, 3.28, 13.41], [4.35, 7.78, 14.62], [2.9, 5.38, 15.18], [4.38, 2.9, 15.82], [2.9, 0.57, 16.56], [4.34, 6.83, 17.28], [2.9, 4.38, 17.89], [4.36, 1.98, 18.6], [2.9, 8.29, 19.31], [4.33, 5.87, 20.01], [2.9, 3.42, 20.64], [4.35, 1.01, 21.35], [2.9, 7.31, 22.04], [4.35, 4.85, 22.69], [2.9, 2.44, 23.4], [4.35, 0.04, 24.09], [2.9, 6.29, 24.7], [4.35, 3.85, 25.46], [5.8, 8.19, 2.52], [7.26, 1.9, 3.27], [5.8, 4.35, 3.89], [7.26, 6.74, 4.54], [5.8, 0.44, 5.28], [7.26, 2.87, 5.93], [5.8, 5.29, 6.6], [7.25, 7.65, 7.24], [5.79, 1.41, 7.96], [7.25, 3.84, 8.62], [5.79, 6.2, 9.38], [7.25, 8.57, 9.85], [5.78, 2.41, 10.62], [7.25, 4.78, 11.43], [5.77, 7.1, 12.16], [7.24, 0.79, 12.34], [5.83, 3.24, 13.38], [7.26, 7.63, 14.52], [5.73, 5.4, 15.12], [7.26, 3.33, 16.1], [5.81, 0.53, 16.6], [7.26, 6.78, 17.24], [5.73, 4.46, 18.03], [7.26, 2.0, 18.63], [5.81, 8.27, 19.31], [7.26, 5.86, 20.0], [5.8, 3.42, 20.68], [7.26, 1.01, 21.36], [5.8, 7.3, 22.04], [7.26, 4.85, 22.7], [5.81, 2.44, 23.41], [7.26, 0.04, 24.09], [5.8, 6.29, 24.7], [7.26, 3.85, 25.46], [7.24, 1.42, 14.67]]}, "notes_on_the_results": {"doubts": ["For Ni in place of Ag, with one Ag vacancy, at the boundary: in this narrow cell it can travel through its periodic image, by a closed row of displaced atoms or by leaving a part of itself behind, which is no lone defect's route. Such forms, and the hops whose proposed paths do so, were set aside. ", "For Ni in place of Ag, with one Ag vacancy, at the boundary: its highest hop along [1-10] moves 3 atoms at once, by 6.5 Å in all, in a cell only 8.7 Å wide, so its barrier may depend on that width."]}, "run_times": ["search for forms and paths on the learned potential PET-MAD, 28 runs (107 to 121 atoms): 2 to 4,215 s each on 8 vCPUs (AMD EPYC).", "search for forms and paths on the learned potential PET-MAD, 3 runs (119 to 121 atoms): 708 to 1,850 s each on 16 vCPUs (AMD EPYC).", "r²SCAN relaxations of forms, paths and saddles in the DFT code, 86 runs (107 to 121 atoms): 158 to 4,727 s each on 16 vCPUs (AMD EPYC, AMD EPYC 9755, Intel Xeon, Intel Xeon 6975P-C, Intel Xeon Platinum 8124M, Intel Xeon Platinum 8259CL, Intel Xeon Platinum 8488C).", "r²SCAN single point, with a search for lower electronic states, in the DFT code, 13 runs (107 to 121 atoms): 37 to 136 s each on one H100.", "r²SCAN single point, with a search for lower electronic states, in the DFT code, 13 runs (107 to 121 atoms): 36 to 45 s each on one H200.", "PBEsol stresses of the perfect crystal, for its lattice, in the DFT code (1 atoms): 7 s on 16 vCPUs (AMD EPYC).", "PBEsol single point, with a search for lower electronic states, in the DFT code, 8 runs (107 to 121 atoms): 18 to 34 s each on one H100.", "PBEsol single point, with a search for lower electronic states, in the DFT code, 9 runs (107 to 121 atoms): 20 to 26 s each on one H200.", "RPBE stresses of the perfect crystal, for its lattice, in the DFT code (1 atoms): 5 s on 16 vCPUs (AMD EPYC).", "RPBE single point, with a search for lower electronic states, in the DFT code, 7 runs (119 to 121 atoms): 26 to 42 s each on one H100.", "RPBE single point, with a search for lower electronic states, in the DFT code, 10 runs (107 to 121 atoms): 14 to 28 s each on one H200.", "r²SCAN single point, with a search for lower electronic states, in the DFT code, 2 runs (108 to 120 atoms): 256 to 714 s each on 16 vCPUs (AMD EPYC)."]}